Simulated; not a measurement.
{"formula": "CaHfSe3", "space_group": "P6_3/mmc", "property": "plasma frequency and Fermi velocity", "method": {"name": "r²SCAN+rVV10", "program": "The DFT code and BoltzTraP2 26.3.1", "known_error": "In our tests on 28 metals, its plasma frequencies missed the measured ones by 13% in the median and were mostly too high, most of all in the magnets Fe and FeSn, at 1.7 and 2.6 times the measured."}, "notes": ["The sums over the Fermi surface are at 300 K, without spin–orbit coupling. The plasma frequency is Drude's, unscreened. All electrons are taken to have one mean free path λ, which isn't calculated. Correlations that make electrons heavier are left out."], "caution": "Some of these results are doubtful; see the notes after them.", "structure": {"cell": {"a": 6.953, "c": 6.274}, "sites": [["Ca", "2c", "1/3", "2/3", 0.25], ["Hf", "2a", 0, 0, 0], ["Se", "6h", 0.8238, 0.6476, 0.25]], "relaxed_in": "r²SCAN+rVV10", "starting_structure": "a guess, made by putting other elements into a known structure and scaling its cell"}, "values": {"plasma_frequency_eV": 0.63, "rms_fermi_velocity_1e5_m_per_s": 2.92, "resistivity_times_mean_free_path_1e-16_ohm_m2": 381, "lowest_plasma_frequency_eV": 0.61, "highest_plasma_frequency_eV": 0.64, "resistivity_times_mean_free_path_along_best_axis_1e-16_ohm_m2": 359, "resistivity_times_mean_free_path_along_worst_axis_1e-16_ohm_m2": 436}, "ground_state": {"method": "r²SCAN+rVV10", "program": "dft", "energy_above_hull_meV_per_atom": 359, "magnetic_order": "none"}, "notes_on_the_results": {"notes": ["The plasma frequency is 0.64 eV in the ab plane and 0.61 along c, with a root mean square of 0.63. On their own k-mesh, these sums have 0.047 states per eV and atom at the Fermi level.", "The resistivity times λ is 359 × 10⁻¹⁶ Ω m² in the ab plane and 436 along c, with a harmonic mean of 381.", "A check of the slopes at some points suggests that the interpolation makes the plasma frequency about 4% too low.", "In this method it has few carriers, whose number rests on a slight overlap of the bands, so these figures are only rough.", "The remaining notes are on the crystal's structure and ground state.", "The ground state's bands, in r²SCAN+rVV10, touch or overlap only slightly, and that functional can close a real gap."]}, "run_times": {"this_property": ["r²SCAN+rVV10 single point with band energies, 28 runs (10 atoms, 252 k-points): from 12 s (bands at 40 k-points) to 1.9 min (bands at 1,566 k-points) on 16 vCPUs (AMD EPYC), summing to 24 min.", "BoltzTraP2, band interpolation and Boltzmann transport, 6 runs (10 atoms): from 4 s (7 bands, 40 irreducible k-points) to 97 s (6 bands, 2,793 irreducible k-points) on 4 vCPUs (AMD EPYC), summing to 2.1 min.", "BoltzTraP2, band interpolation and Boltzmann transport, 2 runs (10 atoms): 6.5 min (6 bands, 7,830 irreducible k-points) and 30 min (7 bands, 16,380 irreducible k-points) on 32 vCPUs (Intel Xeon).", "Together these used 26 vCPU-hours."]}}